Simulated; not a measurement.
{"property": "nucleation of a metal on a surface: a small cluster, flat against heaped", "metal": "Ag", "atoms": 2, "substrate": "Si(100)-(2×1), with one H on each dimer atom", "series": ["Ag clusters on Si(100)-(2×1), with one H on each dimer atom, by the number of atoms", "Clusters of 2 atoms on Si(100)-(2×1), with one H on each dimer atom, by the metal", "Clusters of 2 Ag atoms, by the substrate"], "slab": "The slab was cut from the bulk crystal, with 7 atomic layers and an H-capped back. The lowest 2 layers and their H are held. Its cell has 80 atoms. This is the flat monohydride, whereas a wafer that was last cleaned in HF is rougher and richer in H.", "method": "Plane-wave PAW DFT, with a dipole correction, a 2×2 k-mesh shifted off Γ and 0.03 eV of Gaussian smearing, from which the energies are extrapolated to none. r²SCAN+rVV10 (cutoff 510 eV) chose the structures. PBEsol (510 eV) and rev-vdW-DF2 (510 eV) relaxed those again wherever they give a value, with no wider search. All are on r²SCAN+rVV10's lattice. HSE06+D3(BJ) (510 eV) gives single points on r²SCAN+rVV10's structures. In the DFT code each final energy had a search for lower electronic states with collinear spins, which doesn't try every magnetic order. There is no spin–orbit, zero-point or thermal term, and no vibrations were calculated. The free atom is in each method's lowest state, which needn't be the real atom's.", "search": "The learned potentials PET-MAD-S v1.6.0 and PET-OMat-S v1.0.0 (with D3) and a third one relaxed 350 random, grown and altered starts, and any that split or came within 4.3 Å of its periodic image was dropped. r²SCAN+rVV10 at 450 eV on a 1×1 k-mesh shifted off Γ began to relax 16 of their low structures, and went on with 7, of which 4 had the full settings. A potential also chose some of the relaxations' steps, but every structure here ends on DFT's own forces (at most 0.06 eV/Å, or 0.08 in the other relaxed methods).", "definitions": "A cluster is heaped if an atom sits on top of others, or stands over 1.2 Å above one and clearly further from the slab, so an upright one counts. Any other is called flat, and can be tilted, puckered or even three-dimensional. Either may be a saddle. One under which a bond of the slab has parted counts apart, as reacted. Reactions, alloying and defects weren't searched for. But for their difference, the energies are of the lower of flat and heaped, and a positive binding is a gain.", "known_errors": "This method missed our own marks against measurements. In r²SCAN+rVV10, dimers' binding on metals had a median error of 47% (0.09 eV; always guessing the measured median gives 34%), too strong in 6 of 14, with the right sign in 10 of 11 changes over 0.1 eV. Lone atoms' binding, nearly all on metals, had a median error of 26% (0.53 eV; always guessing the measured median gives 15%), too strong in 21 of 26, with the right sign in 48 of 62 changes over 0.1 eV. Whether the flat cluster of six is the lower gave the observed wetting in 50 of 59 pairs, and wrongly said 'wets' in 9 and 'does not wet' in 0, while guessing that metals alone are wetted gets 50. No nitride, silica or passivated face was among these. A search of twice the effort from another seed, on 25 random pairs of this sort, ended over 0.1 eV lower for 8 of 129 structures and as much higher for 1 (by at most 1.2 eV, or 11% of that one's binding against free atoms). It found 6 forms that the first hadn't, and missed 3. With a denser mesh (and a metal one layer thicker) or a wider sheet, the binding per atom of 12 clusters of four against free atoms moved by at most 0.09 eV (2%). Heaped less flat moved by at most 0.11 eV (10% of its mean size), but for one case whose new search missed the lowest heap, by 2.0 eV.", "energies_eV": {"heaped less flat, for the whole cluster (positive if flat is lower)": {"r²SCAN+rVV10": 0.29, "PBEsol": 0.43, "rev-vdW-DF2": 0.18, "HSE06+D3(BJ)": 0.23}, "binding per atom, against lone adatoms": {"r²SCAN+rVV10": 0.4, "PBEsol": 0.25, "rev-vdW-DF2": 0.4, "HSE06+D3(BJ)": 0.4}, "binding of the last atom, against a lone adatom": {"r²SCAN+rVV10": 0.8, "PBEsol": 0.5, "rev-vdW-DF2": 0.8, "HSE06+D3(BJ)": 0.8}, "energy per atom over the bulk metal": {"r²SCAN+rVV10": 1.58, "PBEsol": 1.33, "rev-vdW-DF2": 1.37}, "binding per atom, against free atoms": {"r²SCAN+rVV10": 1.6, "PBEsol": 1.75, "rev-vdW-DF2": 1.4, "HSE06+D3(BJ)": 1.48}}, "agreement_on_the_sign": {"heaped less flat, for the whole cluster (positive if flat is lower)": "all 4 methods agree", "binding per atom, against lone adatoms": "all 4 methods agree"}, "structures_in_r²SCAN+rVV10": {"surface_cell_ang": [[10.87, 0.0], [0.0, 10.87]], "flat": {"shape": "a line", "raised_atoms": 0, "distances_between_neighbours_ang": [2.53], "each_atom's_nearest_in_the_slab_ang": ["H 1.93, Si 2.57, Si 2.81", "H 1.93, Si 2.57, Si 2.82"], "heights_over_the_clean_slab's_highest_atom_but_H_ang": [1.39, 1.39], "largest_move_of_a_slab_atom_but_H_ang": 0.14, "bader_charge_e": -0.08, "atoms'_Hirshfeld_moments_muB": [0.0, 0.0], "moment_of_the_cell_muB": 0.0, "highest_filled_and_lowest_empty_level_on_the_mesh_from_the_vacuum_eV": [-4.67, -3.67], "binding_within_the_cluster_lifted_off_and_frozen_eV": 1.78, "binding_of_that_frozen_cluster_to_the_slab_eV": 1.41, "distance_to_its_periodic_image_ang": 8.4, "atoms_from_its_middle_ang": ["Ag 1.26 -0.16 0.00", "Ag -1.26 0.16 0.00"], "nearest_slab_atoms_ang": ["H -3.18 0.14 0.05", "H 3.18 -0.13 0.05", "Si -3.35 0.54 -1.44", "Si 3.36 -0.53 -1.44", "Si 1.43 -1.42 -2.52", "Si -1.42 1.42 -2.52", "H 0.14 -2.99 0.05", "H -0.14 2.99 0.05"]}, "heaped": {"shape": "a line", "raised_atoms": 1, "distances_between_neighbours_ang": [2.56], "each_atom's_nearest_in_the_slab_ang": ["H 3.11, H 3.13, H 3.48, H 3.50", "Si 2.59, Si 2.59, Si 2.83"], "heights_over_the_clean_slab's_highest_atom_but_H_ang": [2.88, 0.37], "largest_move_of_a_slab_atom_but_H_ang": 0.06, "bader_charge_e": -0.1, "atoms'_Hirshfeld_moments_muB": [0.0, 0.0], "moment_of_the_cell_muB": 0.0, "highest_filled_and_lowest_empty_level_on_the_mesh_from_the_vacuum_eV": [-4.68, -3.57], "binding_within_the_cluster_lifted_off_and_frozen_eV": 1.78, "binding_of_that_frozen_cluster_to_the_slab_eV": 1.13, "distance_to_its_periodic_image_ang": 10.8, "atoms_from_its_middle_ang": ["Ag -0.17 -0.19 1.26", "Ag 0.17 0.19 -1.26"], "nearest_slab_atoms_ang": ["Si -1.45 1.48 -2.80", "Si 1.47 -1.44 -2.80", "Si 0.02 0.03 -4.08", "H -0.14 3.00 -0.20", "H 2.99 -0.13 -0.20", "H 0.18 -2.91 -0.20", "H -2.92 0.19 -0.20", "Si -0.51 3.30 -1.61", "Si 3.30 -0.51 -1.61"]}}, "states_in_HSE06+D3(BJ)": {"flat": {"moment_of_the_cell_muB": 0.0, "highest_filled_and_lowest_empty_level_on_the_mesh_from_the_vacuum_eV": [-4.72, -3.48]}, "heaped": {"moment_of_the_cell_muB": 0.0, "highest_filled_and_lowest_empty_level_on_the_mesh_from_the_vacuum_eV": [-4.75, -3.38]}, "clean slab": {"band_edges_from_the_vacuum_on_a_2x2_mesh_through_Gamma_eV": [-5.43, -3.59]}, "D3's_part_of_heaped_less_flat_which_can_jump_with_coordination_eV": 0.07}, "lone_adatom": {"binding_against_the_free_atom_eV": {"r²SCAN+rVV10": 1.2, "PBEsol": 1.51, "rev-vdW-DF2": 1.0, "HSE06+D3(BJ)": 1.08}, "in_r²SCAN+rVV10": {"each_atom's_nearest_in_the_slab_ang": ["Si 2.73, Si 2.74, Si 2.85, Si 2.85, H 2.91, H 2.91"], "heights_over_the_clean_slab's_highest_atom_but_H_ang": [-0.35], "largest_move_of_a_slab_atom_but_H_ang": 0.09, "bader_charge_e": 0.02, "atoms'_Hirshfeld_moments_muB": [0.2], "moment_of_the_cell_muB": 1.0, "highest_filled_and_lowest_empty_level_on_the_mesh_from_the_vacuum_eV": [-3.82, -3.69]}}, "free_atom's_unpaired_electrons": {"r²SCAN+rVV10": 1.0, "PBEsol": 1.0, "rev-vdW-DF2": 1.0, "HSE06+D3(BJ)": 1.0}, "bulk_metal_cohesive_energy_eV": {"r²SCAN+rVV10": 3.17, "PBEsol": 3.09, "rev-vdW-DF2": 2.77}, "clean_slab_in_r²SCAN+rVV10": {"band_edges_from_the_vacuum_on_a_2x2_mesh_through_Gamma_eV": [-5.19, -3.77]}, "run_times": ["relaxations with a learned potential, and not DFT, 6 runs (81 to 82 atoms): 1 to 7 s each on one shared H100.", "search for a cluster's structures on the learned potential PET-MAD-S v1.6.0, 2 runs (81 to 82 atoms): 198 to 512 s each on 8 vCPUs (AMD EPYC, Intel Xeon).", "search for a cluster's structures on the learned potential PET-OMat-S v1.0.0, 2 runs (81 to 82 atoms): 215 to 247 s each on 8 vCPUs (AMD EPYC, Intel Xeon).", "r²SCAN+rVV10 points of a first look at a cluster, in the DFT code, 15 runs (81 to 82 atoms): 54 to 198 s each on 8 vCPUs (AMD EPYC, AMD EPYC 9755, Intel Xeon).", "r²SCAN+rVV10 points of a first look at a cluster (first steps chosen on PET-MAD-S v1.6.0, corrected to them), in the DFT code, 3 runs (81 to 82 atoms): 197 to 251 s each on 8 vCPUs (Intel Xeon).", "r²SCAN+rVV10 points of a first look at a cluster (first steps chosen on PET-OMat-S v1.0.0, corrected to them), in the DFT code, 5 runs (81 to 82 atoms): 61 to 206 s each on 8 vCPUs (AMD EPYC, AMD EPYC 9755, Intel Xeon).", "r²SCAN+rVV10 points that relax a cluster, in the DFT code, 6 runs (81 to 82 atoms): 23 to 133 s each on 8 vCPUs (AMD EPYC, AMD EPYC 9755, Intel Xeon).", "r²SCAN+rVV10 points that relax a cluster (first steps chosen on PET-MAD-S v1.6.0, corrected to them), in the DFT code, 2 runs (81 to 82 atoms): 45 to 165 s each on 8 vCPUs (Intel Xeon).", "r²SCAN+rVV10 points that relax a cluster (first steps chosen on PET-OMat-S v1.0.0, corrected to them), in the DFT code (82 atoms): 84 s on 8 vCPUs (AMD EPYC).", "r²SCAN+rVV10 points that relax a cluster, with the search for lower states (first steps chosen on PET-OMat-S v1.0.0, corrected to them), in the DFT code (82 atoms): 198 s on 16 vCPUs (Intel Xeon).", "r²SCAN+rVV10 points that relax a cluster, with the search for lower states, in the DFT code, 3 runs (81 to 82 atoms): 192 to 261 s each on 16 vCPUs (AMD EPYC, Intel Xeon, Intel Xeon 6975P-C).", "r²SCAN+rVV10 points that relax a cluster, with the search for lower states (first steps chosen on PET-MAD-S v1.6.0, corrected to them), in the DFT code, 2 runs (81 to 82 atoms): 138 to 193 s each on 16 vCPUs (AMD EPYC).", "PBEsol points that relax a cluster, with the search for lower states (first steps chosen on PET-OMat-S v1.0.0, corrected to them), in the DFT code (82 atoms): 136 s on 16 vCPUs (Intel Xeon).", "rev-vdW-DF2 points that relax a cluster, with the search for lower states (first steps chosen on PET-OMat-S v1.0.0, corrected to them), in the DFT code (82 atoms): 91 s on 16 vCPUs (AMD EPYC).", "HSE06+D3(BJ) single point of a cluster on its slab, with the search for lower states, in the DFT code, 3 runs (81 to 82 atoms): 32 to 34 s each on one H100.", "r²SCAN+rVV10 single points of a cluster lifted off its slab, with the search for lower states, in the DFT code, 2 runs (2 atoms): 33 to 35 s each on 8 vCPUs (AMD EPYC).", "PBEsol points that relax a cluster, with the search for lower states, in the DFT code (82 atoms): 93 s on 16 vCPUs (AMD EPYC).", "rev-vdW-DF2 points that relax a cluster, with the search for lower states, in the DFT code (82 atoms): 300 s on 16 vCPUs (Intel Xeon).", "r²SCAN+rVV10 relaxation of a clean slab (80 atoms): 55 s on 16 vCPUs (AMD EPYC).", "test of whether clusters break a slab's bonds, on the learned potential PET-MAD-S v1.6.0 (84 atoms): 181 s on 4 vCPUs (AMD EPYC).", "test of whether clusters break a slab's bonds, on the learned potential PET-OMat-S v1.0.0 (84 atoms): 99 s on 4 vCPUs (AMD EPYC).", "drawing of a cluster's random starts, 14 runs (81 to 86 atoms): 2 to 4 s each on 4 vCPUs (AMD EPYC, Intel Xeon).", "PBEsol relaxation of a clean slab, 2 runs (80 atoms): 13 to 35 s each on 16 vCPUs (AMD EPYC).", "PBEsol points that relax a cluster, with the search for lower states (first steps chosen on PET-MAD-S v1.6.0, corrected to them), in the DFT code (81 atoms): 172 s on 16 vCPUs (Intel Xeon).", "rev-vdW-DF2 relaxation of a clean slab, 2 runs (80 atoms): 22 to 52 s each on 16 vCPUs (AMD EPYC).", "rev-vdW-DF2 points that relax a cluster, with the search for lower states (first steps chosen on PET-MAD-S v1.6.0, corrected to them), in the DFT code (81 atoms): 211 s on 16 vCPUs (Intel Xeon).", "r²SCAN+rVV10 single point of a clean slab, with the search for lower states, in the DFT code (80 atoms): 62 s on 16 vCPUs (AMD EPYC).", "r²SCAN+rVV10 states of a free atom in the DFT code (1 atoms): 31 s on 8 vCPUs (AMD EPYC).", "r²SCAN+rVV10 relaxation of a bulk metal in the DFT code (1 atoms): 9 s on 8 vCPUs (AMD EPYC).", "r²SCAN+rVV10 single point of a clean slab, for its band edges, in the DFT code (80 atoms): 10 s on one H200.", "PBEsol single point of a clean slab, with the search for lower states, in the DFT code (80 atoms): 42 s on 16 vCPUs (AMD EPYC).", "PBEsol states of a free atom in the DFT code (1 atoms): 12 s on 8 vCPUs (AMD EPYC).", "PBEsol relaxation of a bulk metal in the DFT code (1 atoms): 8 s on 8 vCPUs (AMD EPYC).", "rev-vdW-DF2 single point of a clean slab, with the search for lower states, in the DFT code (80 atoms): 49 s on 16 vCPUs (AMD EPYC).", "rev-vdW-DF2 states of a free atom in the DFT code (1 atoms): 23 s on 8 vCPUs (AMD EPYC).", "rev-vdW-DF2 relaxation of a bulk metal in the DFT code (1 atoms): 9 s on 8 vCPUs (AMD EPYC).", "HSE06+D3(BJ) single point of a clean slab, with the search for lower states, in the DFT code (80 atoms): 26 s on one H200.", "HSE06+D3(BJ) states of a free atom in the DFT code (1 atoms): 24 s on 8 vCPUs (AMD EPYC).", "HSE06+D3(BJ) single point of a clean slab, for its band edges, in the DFT code (80 atoms): 11 s on one H100."]}